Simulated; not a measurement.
{"title": "Ar dissolved in RuO₂, between its sites and at its vacancies", "series": ["Ar in conducting borides, oxides and phosphides, at vacancies", "Ar in conducting borides, oxides and phosphides, between the sites", "Light impurities in RuO₂, at O vacancies", "Light impurities in RuO₂, at Ru vacancies", "Light impurities in RuO₂, between the sites"], "method": "Plane-wave PAW DFT in VASP 6.6.1, in a neutral periodic cell of the ideal crystal, of fixed size, with no spin–orbit coupling. The supercells have no spin, though PBEsol tested the guest's main structures for a moment. The learned potentials PET-MAD-S 1.6 and PET-OMat-S 1.0 proposed structures and shaped the optimiser's steps, and give none of the values. r²SCAN relaxed them with quicker settings: a coarse 2×2×2 k-mesh, a smearing of 0.2 eV, a cutoff of 400 eV, and softer PAW datasets, some with fewer semicore shells. Those also gave the guest's force constants, by central differences with the host held still. Its final energies are single points at 500 eV, with the recommended or harder datasets, on a 5×5×5 mesh in the coarse mesh's density (Harris's energy), extrapolated from a smearing of 0.1 eV to none. For those each structure was given any symmetry that it had within 0.1 Å, and stretched to those datasets' lattice, which was relaxed at 800 eV. r²SCAN+rVV10, PBEsol and RPBE gave single points at those structures on the coarse mesh, stretched to each one's own lattice (for r²SCAN+rVV10 only to first order, by the pressure), and take r²SCAN's correction for the mesh and its force constants. Each relaxed its own gases and elements.", "search": "Each potential relaxed the guest from starts all over the crystal and within 2.8 Å of each vacancy, and shook the lowest forms. Forms with a neighbour of another element in the vacancy, and the guest at that neighbour's site, were also sought. r²SCAN screened the unlike low ones by single points, and relaxed the likeliest. A lower form can be missed, and the guest meets no other defect or guest. Twenty random cases were searched again, harder and from another seed but with the same potentials. They gave no lower interstitial, and one trap that was 0.04 eV lower. ", "definitions": "A solution energy is that of putting one guest atom in the crystal, in the lowest form found, and is positive where that costs energy. It's static unless it has the zero-point energies, of the guest and the gas alone. At a vacancy the guest may take the empty site or lie beside it, and the removed atom joins its own pure element (O₂ gas; hexagonal close-packed Ru), so those energies are lower in a crystal that is poor in that element, and the sites are not for one equilibrium. A binding energy is that gained when an interstitial guest meets a vacancy that is already there. A solubility is the guests per host atom in equilibrium with 1 bar of each named gas, for an ideal gas and guests that don't meet. Above about −2 it only says how far the guest's activity must fall for the solution to be dilute, and any compound that the guest forms with the host would cap it. Values at a temperature count the guest's own harmonic vibrations and its equivalent places, but not the host's vibrations, expansion, melting or changes of phase, which can be worth a decade or two. A relaxation volume is the defect's swelling of the crystal at a fixed shape: the rise in the cell's pressure times its volume, over the bulk modulus for an even scaling of the perfect crystal. A free crystal's can differ much where the crystal is anisotropic or its atoms shift under pressure, and a small one even in sign. The strain energy is roughly what the even swelling would release, and hasn't been taken off.", "known_errors": "We found no sound measurement for this sort of guest and host, so these values are unchecked. In tests, a still finer mesh moved solution and binding energies by up to 0.07 eV (6%) in eight cases, harder datasets at 600 eV by up to 0.04 eV (1%) in six, and a self-consistent density moved five solution energies by up to 0.03 eV (1%). Seventeen metals' vacancies were within 3% of a second program's. The fine mesh's own correction can be 0.6 eV (20 to 60%), so the other methods, which borrow it, aren't wholly independent. The cell's size wasn't tested. Relaxation volumes come from the coarse mesh, and were up to 12% off for five interstitials, and probably about 20% for copper's vacancy, though one doubtful test gave 50%.", "doubts": ["In tests with spin in another program, r²SCAN gave this crystal moments, alone or around a vacancy, which are probably an error of that functional. These runs leave them out.", "Some of these results are doubtful; see the notes after them."], "host": {"name": "RuO₂", "structure": "rutile", "space_group": "P4_2/mnm (136)", "r²SCAN lattice constants, Å": [4.482, 4.482, 3.11], "r²SCAN bulk modulus, under a uniform stretch with no relaxation, GPa": 290, "supercell": "144 sites, about 13 Å or more from their images", "formation energy, eV per atom": {"r²SCAN": -1.17, "r²SCAN+rVV10": -1.22, "PBEsol": -1.11, "RPBE": -0.84}, "r²SCAN mean Bader charges, e": {"Ru": 1.82, "O": -0.91}}, "forms": {"as an interstitial": {"solution energy, eV": {"from Ar gas": {"static": {"r²SCAN": 8.67, "r²SCAN+rVV10": 8.6, "PBEsol": 8.19, "RPBE": 8.38}, "with zero-point energies": {"r²SCAN": 8.73, "r²SCAN+rVV10": 8.65, "PBEsol": 8.25, "RPBE": 8.44}}}, "agreement": "r²SCAN, r²SCAN+rVV10, PBEsol and RPBE put the static solution energy from Ar gas from 8.19 to 8.67 eV, a spread of 6% of r²SCAN's value.", "log₁₀ of the solubility in this form": {"under Ar": {"100 °C": {"r²SCAN": -124.5, "r²SCAN+rVV10": -123.5, "PBEsol": -118.0, "RPBE": -120.5}, "400 °C": {"r²SCAN": -72.1, "r²SCAN+rVV10": -71.5, "PBEsol": -68.5, "RPBE": -69.9}, "800 °C": {"r²SCAN": -47.8, "r²SCAN+rVV10": -47.4, "PBEsol": -45.5, "RPBE": -46.4}}}, "r²SCAN's lowest form": {"form": "The guest lies 0.88 Å from the nearest site, which is one of Ru. Site with no atom of its own within 0.7 Å: Ru (0.9 Å from the guest). An atom of Ru (2.3 Å from the guest) lies off the sites, or shares one.", "guest's nearest atoms' distances, Å": {"O": [2.23, 2.26, 2.26, 2.57, 2.6, 2.81, 2.81], "Ru": [2.33]}, "guest's Bader charge, e": 0.11, "guest's Bader volume, Å³": 14.7, "quanta of the guest's vibrations, meV": [30, 40, 41], "relaxation volume, Å³": 21.8, "strain energy of the fixed cell, eV": 0.29, "atoms around the guest (x y z from it, Å)": "O -0.51 2.17 0.00; O -0.15 -0.90 -2.07; O -0.15 -0.90 2.07; Ru 2.14 0.91 0.00; O -2.27 -1.20 0.00; O 2.40 -1.00 0.00; O 1.78 1.12 -1.86; O 1.78 1.12 1.86; O -0.54 -2.91 0.00; Ru -1.43 -2.10 -1.61; Ru -1.43 -2.10 1.61; Ru 0.78 0.18 3.21; Ru 0.78 0.18 -3.21; O -2.71 1.11 -1.54; O -2.71 1.11 1.54; Ru -1.43 2.59 -1.57; Ru -1.43 2.59 1.57"}}, "at the O vacancy": {"lone vacancy's formation energy, eV": {"r²SCAN": 3.98, "r²SCAN+rVV10": 4.15, "PBEsol": 3.93, "RPBE": 3.19}, "solution energy, with the making of the vacancy, eV": {"from Ar gas": {"static": {"r²SCAN": 7.01, "r²SCAN+rVV10": 7.01, "PBEsol": 7.04, "RPBE": 6.92}, "with zero-point energies": {"r²SCAN": 7.06, "r²SCAN+rVV10": 7.06, "PBEsol": 7.1, "RPBE": 6.97}}}, "binding energy, eV": {"static": {"r²SCAN": 5.64, "r²SCAN+rVV10": 5.74, "PBEsol": 5.08, "RPBE": 4.65}, "with zero-point energies": {"r²SCAN": 5.64, "r²SCAN+rVV10": 5.75, "PBEsol": 5.09, "RPBE": 4.65}}, "agreement": "r²SCAN, r²SCAN+rVV10, PBEsol and RPBE put the static binding energy from 4.65 to 5.74 eV, a spread of 19% of r²SCAN's value.", "log₁₀ of the vacancies per host atom that would trap half of the guests": {"100 °C": {"r²SCAN": -76.3, "r²SCAN+rVV10": -77.7, "PBEsol": -68.8, "RPBE": -62.9}, "400 °C": {"r²SCAN": -42.3, "r²SCAN+rVV10": -43.1, "PBEsol": -38.2, "RPBE": -34.9}, "800 °C": {"r²SCAN": -26.6, "r²SCAN+rVV10": -27.1, "PBEsol": -24.0, "RPBE": -21.9}}, "in r²SCAN": {"form": "The guest is on a site of O, 0.09 Å from its centre.", "guest's nearest atoms' distances, Å": {"Ru": [2.23, 2.26, 2.26], "O": [2.6, 2.8, 2.8, 2.8, 2.8, 2.86, 2.86, 2.86, 2.86]}, "guest's Bader charge, e": 0.03, "guest's Bader volume, Å³": 14.5, "quanta of the guest's vibrations, meV": [14, 41, 52], "relaxation volume, Å³": 12.0, "strain energy of the fixed cell, eV": 0.09, "atoms around the guest (x y z from it, Å)": "Ru -1.58 -1.58 0.00; Ru 1.04 1.04 1.71; Ru 1.04 1.04 -1.71; O 1.84 1.84 0.00; O -2.26 -0.52 1.56; O -0.52 -2.26 1.56; O -2.26 -0.52 -1.56; O -0.52 -2.26 -1.56; O -0.40 2.34 1.58; O 2.34 -0.40 1.58; O -0.40 2.34 -1.58; O 2.34 -0.40 -1.58; O 0.07 0.07 3.16; O 0.07 0.07 -3.16; O -2.65 1.79 0.00; O 1.79 -2.65 0.00; Ru -1.30 3.19 0.00; Ru 3.19 -1.30 0.00"}}, "at the Ru vacancy": {"lone vacancy's formation energy, eV": {"r²SCAN": 3.8, "r²SCAN+rVV10": 3.97, "PBEsol": 3.07, "RPBE": 2.35}, "solution energy, with the making of the vacancy, eV": {"from Ar gas": {"static": {"r²SCAN": 7.44, "r²SCAN+rVV10": 7.4, "PBEsol": 6.45, "RPBE": 6.44}, "with zero-point energies": {"r²SCAN": 7.49, "r²SCAN+rVV10": 7.45, "PBEsol": 6.5, "RPBE": 6.49}}}, "binding energy, eV": {"static": {"r²SCAN": 5.03, "r²SCAN+rVV10": 5.17, "PBEsol": 4.82, "RPBE": 4.28}, "with zero-point energies": {"r²SCAN": 5.04, "r²SCAN+rVV10": 5.17, "PBEsol": 4.82, "RPBE": 4.29}}, "agreement": "r²SCAN, r²SCAN+rVV10, PBEsol and RPBE put the static binding energy from 4.28 to 5.17 eV, a spread of 18% of r²SCAN's value.", "log₁₀ of the vacancies per host atom that would trap half of the guests": {"100 °C": {"r²SCAN": -68.0, "r²SCAN+rVV10": -69.8, "PBEsol": -65.1, "RPBE": -57.9}, "400 °C": {"r²SCAN": -37.7, "r²SCAN+rVV10": -38.7, "PBEsol": -36.1, "RPBE": -32.1}, "800 °C": {"r²SCAN": -23.6, "r²SCAN+rVV10": -24.2, "PBEsol": -22.6, "RPBE": -20.1}}, "in r²SCAN": {"form": "The guest is on a site of Ru, 0.0 Å from its centre.", "guest's nearest atoms' distances, Å": {"O": [2.24, 2.24, 2.39, 2.39, 2.39, 2.39]}, "guest's Bader charge, e": 0.19, "guest's Bader volume, Å³": 15.9, "quanta of the guest's vibrations, meV": [24, 37, 42], "relaxation volume, Å³": 12.8, "strain energy of the fixed cell, eV": 0.1, "atoms around the guest (x y z from it, Å)": "O 1.58 1.58 0.00; O -1.58 -1.58 0.00; O -0.98 0.98 1.95; O 0.98 -0.98 1.95; O -0.98 0.98 -1.95; O 0.98 -0.98 -1.95; Ru 0.00 0.00 3.15; Ru 0.00 0.00 -3.15; O -1.35 3.08 0.00; O -3.08 1.35 0.00; O 3.08 -1.35 0.00; O 1.35 -3.08 0.00"}}}, "notes_on_the_results": {"doubts": ["The fixed cell holds 0.29 eV of strain with the lowest interstitial, and in a larger one its energy would probably be lower by half of that or more."]}, "run_times": ["a perfect crystal, relaxed in r²SCAN in VASP, 3 runs (2 to 6 atoms): 171 to 613 s each on 32 vCPUs (AMD EPYC).", "a perfect crystal, relaxed in PBEsol in VASP, 2 runs (2 to 6 atoms): 61 to 317 s each on 32 vCPUs (AMD EPYC).", "a perfect crystal, relaxed in RPBE in VASP, 2 runs (2 to 6 atoms): 104 to 444 s each on 32 vCPUs (AMD EPYC).", "a perfect crystal, relaxed in r²SCAN+rVV10 in VASP, 2 runs (2 to 6 atoms): 169 to 562 s each on 32 vCPUs (AMD EPYC, Intel Xeon).", "a reference gas, relaxed in r²SCAN in VASP, with its vibrations, 2 runs (1 to 2 atoms): 55 to 478 s each on 16 vCPUs (AMD EPYC).", "a reference gas, relaxed in PBEsol in VASP, with its vibrations, 2 runs (1 to 2 atoms): 25 to 297 s each on 16 vCPUs (AMD EPYC, Intel Xeon).", "a reference gas, relaxed in RPBE in VASP, with its vibrations, 2 runs (1 to 2 atoms): 31 to 297 s each on 16 vCPUs (AMD EPYC).", "a reference gas, relaxed in r²SCAN+rVV10 in VASP, with its vibrations, 2 runs (1 to 2 atoms): 80 to 1,077 s each on 16 vCPUs (AMD EPYC, Intel Xeon).", "single points in r²SCAN and r²SCAN+rVV10 in VASP, with Bader charges by critic2, and r²SCAN's levels on the fine mesh, 10 runs (143 to 145 atoms): 7,415 to 17,709 s each on 32 vCPUs (AMD EPYC, Intel Xeon).", "a PBEsol single point in VASP, on the coarse mesh, 10 runs (143 to 145 atoms): 1,091 to 2,359 s each on 16 vCPUs (AMD EPYC, Intel Xeon).", "a RPBE single point in VASP, on the coarse mesh, 10 runs (143 to 145 atoms): 1,621 to 2,153 s each on 16 vCPUs (AMD EPYC, Intel Xeon).", "a search for forms and paths with the learned potential PET-MAD-S 1.6, which only proposes structures (145 atoms): 1,752 s on 8 vCPUs (AMD EPYC).", "a search for forms and paths with the learned potential PET-OMat-S 1.0, which only proposes structures (145 atoms): 655 s on 8 vCPUs (AMD EPYC).", "the choice of the next runs, with any further paths from the learned potential PET-MAD-S 1.6, 9 runs: 2 to 404 s each on 4 vCPUs (AMD EPYC, Intel Xeon).", "a r²SCAN single point in VASP, to screen a proposed structure, 34 runs (143 to 145 atoms): 860 to 3,195 s each on 16 vCPUs (AMD EPYC, Intel Xeon).", "a r²SCAN relaxation in VASP, with the guest's force constants, 8 runs (144 to 145 atoms): 2,976 to 9,261 s each on 32 vCPUs (AMD EPYC, Intel Xeon).", "a r²SCAN search for a saddle in VASP, with the guest's force constants and a descent to its ends, 6 runs (145 atoms): 5,508 to 16,571 s each on 32 vCPUs (AMD EPYC, Intel Xeon).", "a r²SCAN search for a saddle in VASP, from an elastic band, with the guest's force constants and a descent to its ends, 2 runs (145 atoms): 3,041 to 5,723 s each on 32 vCPUs (Intel Xeon).", "PBEsol single points in VASP, with and without spin, 4 runs (144 to 145 atoms): 2,572 to 3,211 s each on 16 vCPUs (AMD EPYC, Intel Xeon).", "a search for single sites' forms with the learned potential PET-MAD-S 1.6, which only proposes structures, 2 runs (143 atoms): 692 to 850 s each on 4 vCPUs (AMD EPYC).", "a search for single sites' forms with the learned potential PET-OMat-S 1.0, which only proposes structures, 2 runs (143 atoms): 473 to 634 s each on 4 vCPUs (AMD EPYC).", "a r²SCAN relaxation in VASP, 2 runs (143 atoms): 1,890 to 4,060 s each on 32 vCPUs (AMD EPYC).", "a search for the guest's forms at a vacancy with the learned potential PET-MAD-S 1.6, which only proposes structures, 4 runs (144 atoms): 313 to 555 s each on 8 vCPUs (AMD EPYC).", "a search for the guest's forms at a vacancy with the learned potential PET-OMat-S 1.0, which only proposes structures, 2 runs (144 atoms): 254 to 259 s each on 8 vCPUs (AMD EPYC)."]}